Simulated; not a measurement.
{"reaction": "Co(tmeda)Cl2 + BH3 → CoH(tmeda)Cl + BH2Cl", "what": "Exchange of ligands in the gas: Cl on Co changes places with H on the B of BH3.", "abbreviations": {"tmeda": "tetramethylethylenediamine, C6H16N2"}, "about": "One reaction of two uncharged molecules in the gas. The first is a precursor for atomic layer or chemical vapour deposition, a fragment of one or the product of its earlier exchanges, and the other a co-reactant, etchant, by-product or radical that it may meet. Such reactions run where doses overlap, and are only analogues of those on a surface. The reaction was listed by rule, so the same pair may react faster in another way, and its molecules may never have been made. Each is taken as a monomer, though some, such as BH3 and many of Al's, dimerise. Formulas show which atoms are joined, and no multiple bonds.", "method": {"program": "PySCF 2.15.1, in Gaussian basis sets with density fitting. Elements beyond Kr have scalar-relativistic core potentials, and lighter ones no relativity.", "search": "The learned potential OrbMol-v2 searched each molecule's shapes, conformers and spins. It sought the path from random guesses with the bonds half made, and by drawing the free molecules together, and followed each saddle down on both sides. Isomers of one complex are taken to interconvert freely.", "structures": "The lowest few forms of each molecule and the lowest path's saddles were relaxed in ωB97X-D3(BJ), in def2-TZVP with def2-SVP on C and H. So were that path's intermediates, and the reactants' complex and the deepest one where the potential binds them by over 34 kJ/mol, in one whole spin. That functional also gave the harmonic vibrations (by finite differences), the dipoles, the Mayer bond orders and the Hirshfeld charges, whose free atoms are spherical, spin-restricted Hartree–Fock ones.", "energies": "Single points on those structures in def2-TZVPD, with no counterpoise correction. ωB97M-V is the main method, and each molecule has the spin that is lowest in it. Open shells are unrestricted, and so is a singlet saddle, pair's complex or molecule with a partly filled d shell, where ωB97X-D3(BJ) finds that lower. Those states were tested for stability only in that functional, from which the others start. The d⁰ molecules of Cr, Ru and Os were tested too, unless a doubt says otherwise, but are taken as open shells only where all four functionals prefer that by 8 kJ/mol or more, since exact exchange favours it. Other singlet molecules are restricted and untested. r²SCAN has no exact exchange, and usually puts barriers too low. Spin–orbit coupling is left out, but for the levels of free O, OH and halogen atoms, which are from separate first-order PBE0 runs in our DFT code.", "thermal_terms": "Ideal gases at 1 bar, of rigid rotors with unscaled harmonic vibrations, each in one conformer. The entropy of modes under about 100 cm⁻¹ is damped by Grimme's formula. All the methods share these terms.", "rates": "Transition-state theory from the free reactants over each saddle, with Eckart's tunnelling. That is in series with their meeting, as hard spheres 5 Å across, and with the products' parting, by detailed balance with such a meeting (or for a single product, with its falling apart at kT/h). They're forward rates, in the limit of high pressure, with any complex in a steady state. An error of 10 kJ/mol changes one eightfold at 300 °C. The shared entropies' error can be tenfold too, and isn't in the spread."}, "known_errors": ["Against measurements on small molecules, ωB97M-V missed three of our five marks. Its reaction enthalpies are off by 7 kJ/mol on average (8%) in 27 cases with no transition metal, which passed, and by 20 (24%) in 14 with one, which missed. Its 16 rates of abstraction are off threefold on average, which passed. Its 12 other rates are off twentyfold, and their changes between like cases by 106%, which missed. The worst are its only two of transition metals: Ti(NMe2)4 with NH3 is ten million times too slow, for no known reason, and Fe(CO)4 with H2, which changes spin, 20,000 times too fast. Its 20 activation energies are off by 7 kJ/mol (42%), which missed. In that order CCSD(T), which lacks that Ti case, is off by 6%, 16%, elevenfold, eightfold and 21%. Four more cases have no calculated rate. Nearly all the rates are of silanes and germanes, and none is of Mo, W, Ru, Rh or Ir, nor of an exchange between centres, a silylation, an addition to an oxo or a transfer of O.", "In 47 random cases with a rate, most of them small, a separate search from other random starts gave one over ten times higher in 1 (2%), by 300,000 times, and over ten times lower in 2.", "DFT refines only the potential's lowest saddle for a stage, unless that fails. "], "molecules": {"Co(tmeda)Cl2": {"spin": "quartet", "reacting_bonds": ["Co–Cl 2.21 Å, order 0.85"], "charges_e": ["Co +0.26"], "dipole_D": 8.75, "symmetry_number": 2}, "BH3": {"spin": "singlet", "reacting_bonds": ["B–H 1.20 Å, order 0.98"], "charges_e": ["B +0.18"], "dipole_D": 0.0, "symmetry_number": 6}, "CoH(tmeda)Cl": {"spin": "quartet", "reacting_bonds": ["Co–H 1.60 Å, order 0.95"], "charges_e": ["Co +0.17"], "dipole_D": 8.13, "symmetry_number": 1}, "BH2Cl": {"spin": "singlet", "reacting_bonds": ["B–Cl 1.74 Å, order 1.32"], "charges_e": ["B +0.17"], "dipole_D": 0.64, "symmetry_number": 2}}, "reaction_enthalpy_at_298_K_kJ_mol": {"ωB97M-V": 82.0, "PW6B95-D3(BJ)": 83.0, "PBE0-D3(BJ)": 79.8, "r²SCAN-D4": 76.7, "range": "6.3 kJ/mol, 8% of their mean size", "signs": "agree"}, "of_which_zero_point_kJ_mol": -2.3, "reaction_entropy_at_298_K_J_mol_K": 25.0, "ωB97M-V_reaction_free_energy_at_1_bar_kJ_mol": {"100 °C": 72.3, "200 °C": 69.4, "300 °C": 66.4, "400 °C": 63.3}, "paths": [{"whole_spin": "quartet", "tries": 80, "path": "The lowest found. A lower one may exist.", "stages": [{"no_barrier": "On the potential the free reactants can fall together into an intermediate with both the old and the new bonds with no barrier. ωB97X-D3(BJ) single points at 23 places on that approach, from +4 to -82 kJ/mol over those molecules in their lowest spins, show none over 4 kJ/mol, though one between two of them wouldn't show, and that functional and basis tend to bind more than ωB97M-V does."}, {"no_barrier": "On the potential the free products can fall together into an intermediate with both the old and the new bonds with no barrier. ωB97X-D3(BJ) single points at 27 places on that approach, from +3 to -182 kJ/mol over those molecules in their lowest spins, show none over 4 kJ/mol, though one between two of them wouldn't show, and that functional and basis tend to bind more than ωB97M-V does."}], "lowest_complexes_found": [{"what": "an intermediate with both the old and the new bonds", "enthalpy_over_the_free_reactants_at_298_K_kJ_mol": {"ωB97M-V": -72.2, "PW6B95-D3(BJ)": -81.5, "PBE0-D3(BJ)": -82.5, "r²SCAN-D4": -79.8, "range": "10.3 kJ/mol, 13% of their mean size", "signs": "agree"}, "entropy_at_298_K_J_mol_K": -150.5, "parting": ["Co–Cl 2.33 Å, order 0.56", "B–H 1.25 Å, order 0.72"], "forming": ["Co–H 1.88 Å, order 0.23", "B–Cl 2.00 Å, order 0.65"], "other_bonds_between_the_two": ["Co–B 2.56 Å, order 0.18"], "charge_on_the_first_reactants_atoms_e": 0.3, "spin_on_them": 2.94}]}], "rates": {"no_saddle": "The methods enter only by the reaction's free energy, so their agreement says nothing of the rate's error.", "°C": [100, 200, 300, 400], "log10_rate_constant_cm3_per_molecule_and_s": {"ωB97M-V": [-19.6, -17.1, -15.4, -14.2], "PW6B95-D3(BJ)": [-19.7, -17.2, -15.5, -14.3], "PBE0-D3(BJ)": [-19.3, -16.8, -15.2, -14.1], "r²SCAN-D4": [-18.8, -16.5, -14.9, -13.8], "range": [0.9, 0.7, 0.6, 0.5]}, "ωB97M-V_log10_chance_per_collision": [-10.4, -7.9, -6.3, -5.2], "ωB97M-V_limited_at_300_°C_by": "the products' parting, so this is only a ceiling, and the need to line up can make the real rate far lower"}, "run_times": ["search over shapes, conformers and spins, with the learned potential OrbMol-v2, 2 runs (27 atoms): 89 to 162 s each on 16 vCPUs (AMD EPYC).", "ωB97X-D3(BJ) relaxations and vibrations, and single points in four functionals, in PySCF, 2 runs (27 atoms): 6,129 to 9,839 s each on 16 vCPUs (AMD EPYC, Intel Xeon).", "search over shapes, conformers and spins, with the learned potential OrbMol-v2, 2 runs (4 atoms): 12 to 13 s each on 4 vCPUs (AMD EPYC).", "ωB97X-D3(BJ) relaxations and vibrations, and single points in four functionals, in PySCF, 2 runs (4 atoms): 14 to 18 s each on 4 vCPUs (AMD EPYC).", "search for a reaction's path, with the learned potential OrbMol-v2 (31 atoms): 1,247 s on 16 vCPUs (AMD EPYC).", "ωB97X-D3(BJ) single points along a path, in PySCF, 2 runs (31 atoms): 7,774 to 7,782 s each on 16 vCPUs (AMD EPYC).", "ωB97X-D3(BJ) relaxation of a complex, its vibrations, and single points in four functionals, in PySCF (31 atoms): 9,985 s on 16 vCPUs (AMD EPYC)."]}